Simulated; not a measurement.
{"series": "Adsorption of H2S on hydroxylated HfO₂, beyond DFT", "what_changes": "its form and face", "about": "These values are gathered from the members' own records, and the series may have further members that aren't given here. A pair of members is compared in the methods that have both. The methods disagree on it if two put it in opposite orders, each by more than any stated margin, and it's otherwise too close to tell if one is within that margin. Signs are counted likewise. A percentage is null where the mean size is within the margin. Agreement between methods doesn't show that they're right.", "quantities": [{"quantity": "adsorption energy, in eV", "methods_and_checks": ["Plane-wave PAW DFT, with one adsorbate in a periodic slab's cell. A learned potential proposed the poses, r²SCAN+rVV10 relaxed the best, and the other functionals took its lowest structure, which they relaxed again on metals and left as it was elsewhere, so another form may be lower in them. Each value is for the lowest structure found in which the adsorbate stays whole, counted from the clean slab and the free adsorbate, and is negative for binding. A member that reacted in every start, or in effect in its lowest structure, is missing. Reactions weren't searched for and no barrier was calculated, so a member with no remark on a lower product may be only metastable too. Members can also differ in their cell, as each one's coverage shows, and unlike surfaces in their slab's thickness and in how fully they're ended. The methods beyond DFT are single points on r²SCAN+rVV10's structures. The RPA takes the whole slab and PBEsol's orbitals, and rSE adds renormalised single excitations. A CCSD(T)-corrected value is RPA+rSE's on the slab, or failing that r²SCAN+rVV10's, plus CCSD(T)'s difference from it on a capped cluster."], "members": [{"member": "hydroxylated monoclinic HfO₂(-111), with 2.3 terminal OH and 2.3 bridging OH per nm²", "note": "0.8 per nm²; S bonded to the surface's Hf at 2.82 Å, hydrogen-bonded; in r²SCAN+rVV10 its class is unchecked against measurements; in RPA+rSE its class is unchecked against measurements", "RPA+rSE": -0.92, "RPA": -0.77, "r²SCAN+rVV10": -0.95, "rev-vdW-DF2": -0.83, "RPBE-D3": -0.8, "HSE06-D3": -0.99, "ωB97M-V": -0.89}, {"member": "hydroxylated monoclinic HfO₂(001), with 7.6 bridging OH per nm²", "note": "0.9 per nm²; S bonded to the surface's Hf at 2.87 Å, hydrogen-bonded; in r²SCAN+rVV10 its class is unchecked against measurements; in RPA+rSE its class is unchecked against measurements", "RPA+rSE": -0.67, "RPA": -0.5, "r²SCAN+rVV10": -0.67, "rev-vdW-DF2": -0.55, "RPBE-D3": -0.5, "HSE06-D3": -0.69, "ωB97M-V": -0.62}, {"member": "amorphous HfO₂ with 6.7 OH per nm²", "note": "0.8 per nm²; S bonded to the surface's Hf at 3.04 Å, reaching below the outermost atoms; in r²SCAN+rVV10 its class is unchecked against measurements; in RPA+rSE its class is unchecked against measurements", "RPA+rSE": -0.65, "RPA": -0.49, "r²SCAN+rVV10": -0.63, "rev-vdW-DF2": -0.55, "RPBE-D3": -0.56, "HSE06-D3": -0.7, "ωB97M-V": -0.65}], "agreement": {"margin": 0.05, "all methods": {"on_each_member's_sign": {"agree": 3, "disagree": 0}, "on_each_pair's_order": {"agree": 2, "disagree": 0, "too_close_to_tell": 1}}, "RPA against RPA+rSE": {"on_each_member's_sign": {"agree": 3, "disagree": 0}, "on_each_pair's_order": {"agree": 2, "disagree": 0, "too_close_to_tell": 1}, "mean_difference": 0.16, "mean_absolute_difference_as_percent_of_the_mean_size": 21.4, "mean_absolute_difference_in_changes_between_members_as_percent_of_their_mean_size": 7.4}, "r²SCAN+rVV10 against RPA+rSE": {"on_each_member's_sign": {"agree": 3, "disagree": 0}, "on_each_pair's_order": {"agree": 2, "disagree": 0, "too_close_to_tell": 1}, "mean_difference": -0.00333, "mean_absolute_difference_as_percent_of_the_mean_size": 2.2, "mean_absolute_difference_in_changes_between_members_as_percent_of_their_mean_size": 18.5}, "rev-vdW-DF2 against RPA+rSE": {"on_each_member's_sign": {"agree": 3, "disagree": 0}, "on_each_pair's_order": {"agree": 2, "disagree": 0, "too_close_to_tell": 1}, "mean_difference": 0.103, "mean_absolute_difference_as_percent_of_the_mean_size": 13.8, "mean_absolute_difference_in_changes_between_members_as_percent_of_their_mean_size": 11.1}, "RPBE-D3 against RPA+rSE": {"on_each_member's_sign": {"agree": 3, "disagree": 0}, "on_each_pair's_order": {"agree": 2, "disagree": 0, "too_close_to_tell": 1}, "mean_difference": 0.127, "mean_absolute_difference_as_percent_of_the_mean_size": 17.0, "mean_absolute_difference_in_changes_between_members_as_percent_of_their_mean_size": 29.6}, "HSE06-D3 against RPA+rSE": {"on_each_member's_sign": {"agree": 3, "disagree": 0}, "on_each_pair's_order": {"agree": 2, "disagree": 0, "too_close_to_tell": 1}, "mean_difference": -0.0467, "mean_absolute_difference_as_percent_of_the_mean_size": 6.2, "mean_absolute_difference_in_changes_between_members_as_percent_of_their_mean_size": 18.5}, "ωB97M-V against RPA+rSE": {"on_each_member's_sign": {"agree": 3, "disagree": 0}, "on_each_pair's_order": {"agree": 2, "disagree": 0, "too_close_to_tell": 1}, "mean_difference": 0.0267, "mean_absolute_difference_as_percent_of_the_mean_size": 3.6, "mean_absolute_difference_in_changes_between_members_as_percent_of_their_mean_size": 18.5}}}]}